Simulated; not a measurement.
{"formula": "Ac2GeI2", "space_group": "P-3m1", "property": "effective masses", "method": {"name": "r²SCAN+rVV10 without spin–orbit coupling or phonons, as the bare bands' conductivity masses, averaged over each edge's carriers at 300 K", "program": "The DFT code and BoltzTraP2 26.3.1", "known_error": "In our tests against HSE06 with spin–orbit coupling, r²SCAN's mean masses were 8% off for the electrons of 12 semiconductors and 13% off for the holes of nine, which were mostly too light."}, "notes": ["A carrier's mass is the harmonic mean over directions.", "The distance to the next band is the least at one k-point, among the states within 0.1 eV of the edge.", "Spin–orbit coupling on its heavy atoms can change the masses markedly."], "caution": "The crystal's structure or ground state is in some doubt; see the notes after the results.", "values": {"electron_mass_mₑ": 0.41, "electron_masses_by_direction_mₑ": {"in the ab plane": 0.31, "along c": 1.1}, "electron_density_of_states_mass_mₑ": 1.2, "effective_density_of_conduction_states_at_300_K_per_cm3": 3.2e+19, "conduction_bottom_at": "M", "distance_to_the_next_conduction_band_eV": 2.05, "hole_mass_mₑ": 0.93, "hole_masses_by_direction_mₑ": {"in the ab plane": 0.63, "along c": 26}, "hole_density_of_states_mass_mₑ": 4.6, "effective_density_of_valence_states_at_300_K_per_cm3": 2.5e+20, "valence_top_at": "L", "distance_to_the_next_valence_band_eV": 0.0}, "structure": {"cell": {"a": 4.654, "c": 11.023}, "sites": [["Ac", "2d", "1/3", "2/3", 0.1568], ["Ge", "1a", 0, 0, 0], ["I", "2d", "1/3", "2/3", 0.6514]], "relaxed_in": "r²SCAN+rVV10", "starting_structure": "a guess, made by putting other elements into another crystal's structure, and relaxing or resizing it with learned potentials"}, "ground_state": {"method": "r²SCAN+rVV10", "program": "dft", "energy_above_hull_meV_per_atom": 0, "magnetic_order": "none"}, "notes_on_the_results": {"notes": ["The remaining notes are on the crystal's structure and ground state.", "At its size, the gap in r²SCAN+rVV10 is typically 20 to 40% too narrow, by our tests, and can be under half the real one."]}, "run_times": {"this_property": ["r²SCAN+rVV10 single point with band energies (5 atoms, 144 k-points, bands at 31 k-points): 57 s on 4 vCPUs (Intel Xeon).", "r²SCAN+rVV10 single point with band energies, 5 runs (5 atoms, 144 k-points): from 23 s (bands at 176 k-points) to 34 s (bands at 252 k-points) on 16 vCPUs (Intel Xeon), summing to 2.2 min.", "BoltzTraP2, band interpolation and Boltzmann transport (5 atoms, 3 bands, 687 irreducible k-points): 17 s on 4 vCPUs (AMD EPYC).", "Together these used 41 vCPU-minutes."]}}